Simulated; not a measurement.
{"subject": "Segregation of Sc to the Σ5 (001) twist boundary of Mo (bcc)", "series": ["Guests at the Σ5 (001) twist boundary of Mo (bcc), in which the guest changes", "Sc at the grain boundaries of Mo (bcc), in which the boundary changes", "Sc at the Σ5 (001) twist boundary of bcc metals, in which the host changes"], "method": "Plane-wave PAW r²SCAN, at a cutoff of 450 eV, with no spin–orbit coupling, zero-point energy or entropy. The periodic cell has 164 sites and one guest for every 0.99 nm² of the boundary, 10.0 Å from its images. Its size is fixed, and its second boundary, whose atoms are held, is 13.1 Å away. The learned potential PET-MAD proposed forms at the boundary from 29 starts. r²SCAN relaxed 7 of those forms, mostly the likeliest to be lowest. The perfect crystal, in a cell of 128 sites, was searched likewise. The starts had the guest both on sites and in holes, and an atom that it replaces goes to the perfect crystal. The boundary has more symmetry than the whole cell, so some of the forms that were relaxed may be near copies. Only the lowest of any that match is listed. A guest beside a vacancy wasn't tried, and a large one may lie lower there. Relaxations ran to 0.015 eV/Å, looser than the program's default, on 4 k-points with a Gaussian smearing of 0.25 eV. Each energy is a single point on 22 k-points, at a smearing of 0.15 eV, with a search for lower electronic states, extrapolated to no smearing. In those the program solves a few k-points and interpolates to the rest, which isn't its default, and the search's trials take a coarser mesh. The other cells' meshes are about as dense. The other methods are such single points on r²SCAN's lowest structures, scaled to their own volume of Mo: PBEsol (300 eV, lengths × 0.9932) and RPBE (300 eV, lengths × 1.008). Neighbours are an element's atoms up to 1.25 times as far as its nearest. A segregation energy is a form's energy less that of the guest's lowest form in the perfect crystal, so a negative one means that the boundary binds it. Whether the guest would dissolve or precipitate isn't tested.", "known_errors": "In our tests on 14 cases in metals, twice the area moved the lowest segregation energy by 0.04 eV on average (6% of the mean size, and at most 0.20 eV), and the change in the work of separation by 0.05 eV on average (5% of the mean size, and at most 0.39 eV). Harder searches on other potentials found a form over 0.05 eV lower, in the bulk or at the boundary, in none of 40 random cases, and on the faces in 1 of 40.", "lab_check": "This sort missed its lab check, of segregation energies in metals. Differences between guests' enthalpies in one metal were off by 0.43 eV, or 139% of their measured size. The median of three of our higher-energy boundaries stood for a polycrystal. Ours is the lowest site's energy at 0 K, while a measurement is made hot, and averages over many sites.", "clean_boundary": {"method": "r²SCAN", "crystal": "bcc", "sigma": 5, "disorientation_deg": 36.87, "energy_J_m2": 2.285, "excess_volume_A": 0.18, "work_of_separation_J_m2": 4.71, "roomiest_hole_radius_A": 2.09, "roomiest_hole_radius_in_the_bulk_A": 1.76, "repeat_in_coincidence_cells": 1, "found_by": "A search of 1,030 trials on interatomic potentials, ranked by the learned PET-MAD, varied the grains' slide, the boundary's number of atoms and its repeat, at the crystal's composition. r²SCAN relaxed the lowest candidates, and this is the lowest of those that ended soundly, or the simplest that ties with it. Another form lies within 3% of its energy."}, "in_the_perfect_crystal": [{"form": "in place of Mo", "r²SCAN": {"site_without_the_guest": {"neighbours": "14 Mo at a mean 2.91 Å", "Voronoi_volume_A3": 15.6}, "guest_to_neighbours_A": {"Mo": [2.78, 2.78, 2.78, 2.78, 2.78, 2.78, 2.78, 2.78, 3.15, 3.15, 3.15, 3.15, 3.15, 3.15]}, "guest_Voronoi_volume_A3": 16.3, "largest_move_of_the_host_A": 0.05, "guest_Bader_charge_e": 1.36}}], "at_the_boundary": [{"form": "in place of Mo, on the plane (the roomiest site)", "r²SCAN": {"site_without_the_guest": {"neighbours": "12 Mo at a mean 2.93 Å", "Voronoi_volume_A3": 17.3}, "guest_to_neighbours_A": {"Mo": [2.75, 2.75, 2.93, 2.93, 2.94, 2.94, 2.95, 2.95, 3.03, 3.03, 3.25, 3.26]}, "guest_Voronoi_volume_A3": 18.3, "largest_move_of_the_host_A": 0.11, "guest_Bader_charge_e": 1.43, "segregation_energy_eV": -0.45}}, {"form": "in place of Mo, 1.7 Å from the plane", "r²SCAN": {"site_without_the_guest": {"neighbours": "9 Mo at a mean 2.83 Å", "Voronoi_volume_A3": 17.0}, "guest_to_neighbours_A": {"Mo": [2.7, 2.72, 2.75, 2.83, 2.95, 2.97, 3.0, 3.13, 3.13, 3.13, 3.14, 3.33, 3.35, 3.37]}, "guest_Voronoi_volume_A3": 18.1, "largest_move_of_the_host_A": 0.24, "guest_Bader_charge_e": 1.4, "segregation_energy_eV": -0.21}}, {"form": "in place of Mo, 1.9 Å from the plane", "r²SCAN": {"site_without_the_guest": {"neighbours": "11 Mo at a mean 2.83 Å", "Voronoi_volume_A3": 15.9}, "guest_to_neighbours_A": {"Mo": [2.55, 2.69, 2.77, 2.92, 2.93, 2.98, 3.0, 3.0, 3.02, 3.09]}, "guest_Voronoi_volume_A3": 17.8, "largest_move_of_the_host_A": 0.5, "guest_Bader_charge_e": 1.35, "segregation_energy_eV": 0.05}}, {"form": "in place of Mo, 1.9 Å from the plane (the tightest site)", "r²SCAN": {"site_without_the_guest": {"neighbours": "13 Mo at a mean 2.87 Å", "Voronoi_volume_A3": 15.3}, "guest_to_neighbours_A": {"Mo": [2.74, 2.74, 2.78, 2.78, 2.79, 2.79, 2.81, 2.82, 3.09, 3.09, 3.17, 3.23, 3.23]}, "guest_Voronoi_volume_A3": 16.7, "largest_move_of_the_host_A": 0.32, "guest_Bader_charge_e": 1.34, "segregation_energy_eV": 0.34}}], "lowest_form": {"segregation_energy_eV": {"r²SCAN": -0.45, "PBEsol": -0.33, "RPBE": -0.4}, "agreement": "The methods agree on the sign. In r²SCAN, PBEsol and RPBE the boundary binds the guest. They span 0.12 eV, or 27% of the largest."}, "cohesion": {"method": "The cell is parted at the weakest cut that was found for the clean boundary (others may be as weak) by 13 Å of vacuum, with a dipole correction, and relaxed. The change in the work of separation is the guest's energy on the faces less that in its lowest form at the boundary (Rice and Wang's measure), so a positive one strengthens it and a negative one embrittles it. This is ideal brittle parting, with no plasticity, and it matters only as far as the guest gathers there. r²SCAN relaxed 5 of the potential's forms on the faces.", "lab_check": "This sort passed its lab check, of the sign of a guest's effect on cohesion in metals. Most of those measurements are loose, and the size of the change is unchecked.", "doubts": ["Some of these results are doubtful; see the notes after them."], "with_the_guest_in_its_lowest_form_on_or_just_under_either_face": {"form": "in place of Mo, 1.0 Å beneath the outermost plane of a face, though open to the vacuum", "r²SCAN": {"site_without_the_guest": {"neighbours": "5 Mo at a mean 2.67 Å"}, "guest_off_that_site_A": 0.48, "guest_to_neighbours_A": {"Mo": [2.9, 2.9, 2.91, 2.91, 3.29, 3.29, 3.29, 3.29, 3.4]}, "largest_move_of_the_host_A": 0.49, "guest_Bader_charge_e": 1.37, "change_in_work_function_eV": -0.1, "segregation_energy_eV": -1.65}, "change_in_work_of_separation_eV_per_guest": {"r²SCAN": -1.2, "PBEsol": -1.29, "RPBE": -1.11}, "at_this_coverage": {"r²SCAN": {"J_m2": -0.19, "percent_of_the_clean_work": -4.1}}, "agreement": "The methods agree on the sign. In r²SCAN, PBEsol and RPBE it lowers the work of separation of the boundary. They span 0.18 eV, or 14% of the largest."}, "with_the_guest_left_where_that_cut_finds_it": {"form": "in place of Mo, 0.9 Å beneath the outermost plane of a face, though open to the vacuum", "r²SCAN": {"site_without_the_guest": {"neighbours": "8 Mo at a mean 2.79 Å"}, "guest_off_that_site_A": 0.48, "guest_to_neighbours_A": {"Mo": [2.79, 2.93, 2.94, 2.95, 2.96, 3.12, 3.13, 3.21, 3.25, 3.48]}, "largest_move_of_the_host_A": 0.49, "guest_Bader_charge_e": 1.41, "change_in_work_function_eV": -0.04, "segregation_energy_eV": -1.46}, "change_in_work_of_separation_eV_per_guest": {"r²SCAN": -1.01, "PBEsol": -1.07, "RPBE": -0.95}, "at_this_coverage": {"r²SCAN": {"J_m2": -0.16, "percent_of_the_clean_work": -3.5}}, "agreement": "The methods agree on the sign. In r²SCAN, PBEsol and RPBE it lowers the work of this parting, which isn't the easiest. They span 0.12 eV, or 11% of the largest."}, "notes_on_the_results": {"doubts": ["The host's moves on the faces count from a stored cell, which moves by up to 0.5 Å with no guest."]}}, "structure": {"about": "The lowest form at the boundary, relaxed in r²SCAN, in Å, from the guest outwards. The boundary is normal to z.", "cell": [[9.964, 0.0, 0.0], [0.0, 9.964, 0.0], [-1.984, 1.984, 26.197]], "atoms": "Sc 0.00 0.00 0.00; Mo 1.65 -0.92 2.00; Mo -0.91 1.65 -2.00; Mo 0.58 2.06 1.99; Mo 2.07 0.58 -2.00; Mo -2.89 0.36 -0.41; Mo 0.37 -2.89 0.40; Mo -1.52 -1.80 1.78; Mo -1.80 -1.53 -1.78; Mo 2.82 1.03 0.39; Mo 1.03 2.82 -0.40; Mo -2.34 1.19 1.92; Mo 1.19 -2.34 -1.93; Mo -0.38 0.08 3.43; Mo 0.08 -0.39 -3.43; Mo -1.76 3.09 0.06; Mo 3.10 -1.78 -0.06; Mo 2.64 1.10 3.42; Mo 1.10 2.64 -3.42; Mo -3.95 -2.15 -0.38; Mo -2.15 -3.95 0.37; Mo 0.57 -2.90 3.42; Mo -2.90 0.57 -3.42; Mo -1.40 3.11 3.43; Mo 3.11 -1.40 -3.43; Mo -3.38 -0.91 3.41; Mo -0.91 -3.38 -3.41; Mo 2.68 -3.81 1.93; Mo -3.80 2.68 -1.93; Mo 4.74 -0.06 1.73; Mo -0.07 4.74 -1.73; Mo 3.25 3.45 -1.74; Mo 3.46 3.24 1.74; Mo -4.63 2.16 0.38; Mo 2.16 -4.65 -0.39; Mo 4.93 -0.25 -1.74; Mo -0.25 4.94 1.74; Mo 3.59 -1.88 3.42; Mo -1.88 3.59 -3.43; Mo 1.60 -0.90 5.02; Mo -0.90 1.60 -5.03; Mo 0.61 2.08 5.02; Mo 2.08 0.61 -5.02; Mo -1.39 -1.89 4.96; Mo -1.89 -1.39 -4.96; Mo 1.61 4.08 3.42; Mo 4.08 1.60 -3.43; Mo -2.38 1.09 4.99; Mo 1.09 -2.38 -4.99; Mo -3.37 4.09 1.94; Mo 4.09 -3.37 -1.94; Mo -3.88 -2.34 -3.40; Mo -2.34 -3.88 3.40; Mo -4.46 -3.00 1.92; Mo -3.00 -4.46 -1.92; Mo -4.40 2.08 3.39; Mo 2.08 -4.41 -3.39; Mo -0.39 0.09 6.57; Mo 0.09 -0.39 -6.57; Mo 4.60 0.09 4.95; Mo 0.09 4.60 -4.95; Mo 2.61 -3.89 5.00; Mo -3.89 2.60 -5.00; Mo 3.59 3.08 4.95; Mo 3.09 3.59 -4.95; Mo -4.97 -4.95 0.02; Mo -0.38 5.08 4.96; Mo 5.08 -0.38 -4.96; Mo 2.60 1.09 6.56; Mo 1.09 2.60 -6.56; Mo 0.60 -2.89 6.55; Mo -2.89 0.60 -6.56; Mo -4.37 -2.90 5.00; Mo -2.90 -4.37 -5.00; Mo -3.38 4.07 5.00; Mo 4.07 -3.38 -5.00; Mo -1.39 3.09 6.56; Mo 3.09 -1.39 -6.56; Mo -3.38 -0.90 6.55; Mo -0.90 -3.38 -6.55; Mo 4.60 5.06 3.42; Mo 5.06 4.60 -3.43; Mo 3.60 -1.90 6.56; Mo -1.90 3.60 -6.56; Mo 1.60 4.08 6.55; Mo 4.08 1.60 -6.55; Mo -2.38 -3.89 6.55; Mo -3.89 -2.38 -6.56; Mo -4.38 2.09 6.54; Mo 2.09 -4.38 -6.54; Mo 1.62 -0.90 8.16; Mo -0.90 1.61 -8.16; Mo -1.39 -1.90 8.10; Mo -1.90 -1.39 -8.11; Mo 0.60 2.09 8.16; Mo 2.09 0.60 -8.16; Mo -2.38 1.09 8.12; Mo 1.09 -2.38 -8.12; Mo 2.60 -3.89 8.12; Mo -3.89 2.60 -8.12; Mo 3.60 3.09 8.10; Mo 3.09 3.60 -8.10; Mo -0.39 5.08 8.11; Mo 5.08 -0.39 -8.11; Mo -4.38 -2.89 8.16; Mo -2.89 -4.39 -8.16; Mo -0.35 0.10 9.71; Mo 0.10 -0.35 -9.71; Mo -3.37 4.08 8.16; Mo 4.08 -3.37 -8.16; Mo -5.37 0.10 8.11; Mo 0.10 -5.37 -8.11; Mo -5.37 5.07 6.56; Mo 5.07 -5.37 -6.57; Mo 2.56 1.09 9.70; Mo 1.09 2.56 -9.70; Mo 0.60 -2.87 9.68; Mo -2.87 0.60 -9.69; Mo -1.39 3.09 9.69; Mo 3.09 -1.39 -9.69; Mo -3.38 -0.92 9.69; Mo -0.92 -3.38 -9.69; Mo 3.59 -1.89 9.69; Mo -1.89 3.59 -9.69; Mo 1.60 4.06 9.69; Mo 4.06 1.60 -9.69; Mo -2.42 -3.89 9.70; Mo -3.89 -2.42 -9.70; Mo -4.38 2.11 9.68; Mo 2.11 -4.38 -9.68; Mo -1.39 -1.90 11.15; Mo -1.89 -1.39 -11.15; Mo -2.45 0.99 11.17; Mo 0.99 -2.45 -11.18; Mo 1.75 -1.05 11.37; Mo -1.05 1.75 -11.37; Mo 0.45 2.24 11.37; Mo 2.24 0.45 -11.37; Mo 3.59 3.09 11.15; Mo 3.09 3.59 -11.15; Mo 2.53 -3.99 11.17; Mo -3.99 2.53 -11.18; Mo -5.34 5.08 9.70; Mo 5.08 -5.34 -9.71; Mo -0.33 5.18 11.17; Mo 5.18 -0.33 -11.18; Mo -5.31 0.20 11.17; Mo 0.20 -5.31 -11.18; Mo -3.23 3.93 11.37; Mo 3.93 -3.23 -11.37; Mo -4.53 -2.74 11.37; Mo -2.74 -4.53 -11.37; Mo -0.15 0.04 12.71; Mo 0.04 -0.15 -12.71; Mo 2.35 1.15 12.71; Mo 1.15 2.35 -12.71; Mo 0.18 -2.82 13.10; Mo -2.96 -0.98 13.10; Mo -2.63 -3.83 12.71; Mo -3.83 -2.63 -12.71; Mo 2.02 4.00 13.10; Mo -4.80 2.17 13.10; Mo -5.13 5.02 12.71; Mo 5.02 -5.13 -12.71"}, "run_times": ["relaxations with the learned potential PET-MAD, which propose the guest's sites, 3 runs (128 to 164 atoms): 83 to 311 s each on 16 vCPUs (AMD EPYC).", "r²SCAN relaxation, 4 runs (128 to 129 atoms): 177 to 1,985 s each on 8 vCPUs (AMD EPYC).", "r²SCAN single point, with a search for lower electronic states, in the DFT code, 2 runs (128 to 164 atoms): 340 to 1,461 s each on 16 vCPUs (AMD EPYC).", "r²SCAN single point, with a search for lower electronic states, in the DFT code, 2 runs (128 to 164 atoms): 33 to 82 s each on one H200.", "PBEsol stresses of the perfect crystal, for its lattice, in the DFT code (1 atoms): 5 s on 16 vCPUs (AMD EPYC).", "PBEsol single point, with a search for lower electronic states, in the DFT code, 3 runs (128 to 164 atoms): 26 to 29 s each on one H200.", "PBEsol single point, with a search for lower electronic states, in the DFT code (128 atoms): 144 s on 16 vCPUs (AMD EPYC).", "RPBE stresses of the perfect crystal, for its lattice, in the DFT code (1 atoms): 4 s on 16 vCPUs (AMD EPYC).", "RPBE single point, with a search for lower electronic states, in the DFT code, 3 runs (128 to 164 atoms): 20 to 32 s each on one H200.", "RPBE single point, with a search for lower electronic states, in the DFT code (128 atoms): 100 s on 16 vCPUs (AMD EPYC).", "r²SCAN relaxation, 11 runs (164 atoms): 392 to 894 s each on 16 vCPUs (AMD EPYC, Intel Xeon, Intel Xeon 6975P-C).", "r²SCAN single point, with a search for lower electronic states, in the DFT code, 10 runs (164 atoms): 45 to 101 s each on one H100.", "PBEsol single point, with a search for lower electronic states, in the DFT code, 3 runs (164 atoms): 29 to 35 s each on one H100.", "RPBE single point, with a search for lower electronic states, in the DFT code, 3 runs (164 atoms): 25 to 40 s each on one H100.", "r²SCAN relaxation (164 atoms): 37 s on one H200.", "r²SCAN relaxation, 8 runs (164 atoms): 25 to 38 s each on one H100."]}